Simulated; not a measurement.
{"property": "how strain changes a point defect's energies", "host": "rutile GeO2", "formula": "GeO2", "defect": "Co on a site of Ge", "symbol": "Co_Ge", "method": "Plane-wave PAW DFT, in a supercell of 144 sites with one k-point away from Γ, Gaussian smearing of 0.01 eV and no symmetry, at 0 K and without vibrations, dispersion or spin–orbit coupling. Each charge starts from its own lowest site, structure and spin, which a search of many sites, rebonded shapes and random moves had found in r²SCAN and HSE06, without strain. HSE06 relaxed the atoms to 0.005 eV/Å without strain, and to 0.01 at each strain of the series. DD-r²SCAN and r²SCAN each moved the atoms again, without strain. Each method has its own lattice and elastic constants, and its cutoff's middle is 510 eV in HSE06, 570 eV in DD-r²SCAN and 570 eV in r²SCAN. DD-r²SCAN is a dielectric-dependent global hybrid on r²SCAN, whose 24.9% of exact exchange is the inverse of r²SCAN's optical permittivity. G₀W₀ gives only the slope of the host's gap, on r²SCAN's orbitals and lattice and among 4×4×4 k-points, and warned that its gap or screening isn't converged. Each relaxed cell was searched for lower electronic states, with an open shell's net spin held. A strained one starts from the unstrained structure and magnetic order, so another form may come lower under strain. Dipoles come from the stress less the perfect supercell's, averaged over the defect's own symmetry. Charged formation energies have Kumagai and Oba's correction, with r²SCAN's static permittivity and its slope in the strain. Their dipoles take the band edge's own slope, in place of the program's estimated offset.", "known_error": "Against measurements, and as a share of their mean size, HSE06 missed the volumes of 12 dopants in Si, Ge, GaAs and diamond by 20% on average, the pressure shifts of 16 levels in Si, Ge, GaAs and InP by 19%, and the traceless dipoles of 6 defects in Si and diamond by 26%, with every clear sign right. Most of those levels' shifts are largely the band's own. No other host was checked, and so no oxide or nitride.", "definitions": "Strain and stress are positive in tension. The conventional cell's a lies along x and its b in the plane of x and y, and tensors are listed as xx, yy, zz, yz, xz and xy. The elastic dipole is minus the formation energy's slope in the strain, with the atoms' chemical potentials fixed. The relaxation volume is that energy's slope in the pressure, where 1 Å³ is 6.24 meV/GPa. It's the crystal's change of volume at a fixed number of sites. An atom's listed neighbours are only its nearest, and may leave out bonds that are over about a tenth longer. A charged defect's values depend on where its electrons go, and have the Fermi level tied to the valence band's top unless they name the conduction band. Where a strain splits either edge, dipoles and slopes take its mean, while the series takes the highest valence state and the lowest conduction one. Under biaxial strain the crystal is a film on the named plane with a free face, and under uniaxial stress a bar along the named direction with free sides, both by linear elasticity. The values hold only for the printed form and its copies under the host's symmetry. Any form on an unlike site or along an unlike bond wasn't strained, though it can lie close in energy and have slopes of the other sign.", "notes": ["All the methods share a supercell and k-point that needn't have the host's symmetry. Where an unpaired electron has nearly equal orbitals to choose from, that can pick one or turn the dipole."], "host_crystal": {"space_group": "P4_2/mnm", "a_b_c_Å": {"HSE06": [4.408, 4.408, 2.861], "DD-r²SCAN": [4.369, 4.369, 2.844], "r²SCAN": [4.412, 4.412, 2.87]}, "volume_per_atom_Å3": {"HSE06": 9.27, "DD-r²SCAN": 9.05, "r²SCAN": 9.31}, "bulk_modulus_GPa": {"HSE06": 244, "DD-r²SCAN": 274, "r²SCAN": 241}, "elastic_constants_in_HSE06_GPa": {"C11": 330, "C12": 179, "C13": 183, "C33": 603, "C44": 158, "C66": 261}, "band_gap_eV": {"HSE06": 3.85, "DD-r²SCAN": 5.43, "r²SCAN": 2.5}, "gap_under_pressure_meV_per_GPa": {"HSE06": 52.8, "DD-r²SCAN": 52.1, "r²SCAN": 51.4, "G₀W₀": 64.3}, "dipole_to_add_per_unit_charge_for_the_conduction_band_in_HSE06_eV": [11.6, 11.6, 20.1, 0.0, 0.0, 0.0]}, "states": [{"charge": 0, "net_spin_μB": 1, "structure_in_HSE06": {"point_group_within_0.04_Å": "mmm", "in_words": "One Co has 6 O at 1.86 Å, and lies on a site of Ge, which in the perfect crystal has 6 neighbours at a mean 1.88 Å. The largest moments, in μB, are 0.97 on Co.", "nearest_atoms_Å": ["Co 0.00 0.00 0.00", "O -1.32 1.32 0.00", "O 1.32 -1.32 0.00", "O -0.84 -0.84 1.43", "O -0.84 -0.84 -1.43", "O 0.84 0.84 -1.43", "O 0.84 0.84 1.43"]}, "Bader_charges_and_volumes_in_HSE06": "Co +1.80 e and 6.5 Å³; the perfect host's Ge +2.64 e and 5.9 Å³; the perfect host's O -1.32 e and 11.0 Å³", "elastic_dipole_eV": {"HSE06": [-3.6, -3.6, -2.0, 0.0, 0.0, 0.8], "DD-r²SCAN": [-3.5, -3.5, -2.0, 0.0, 0.0, 0.8], "r²SCAN": [-3.1, -3.1, -1.3, 0.0, 0.0, 0.5]}, "relaxation_volume_Å3": {"HSE06": -2.2, "DD-r²SCAN": -1.9, "r²SCAN": -1.9}, "slopes_of_the_formation_energy": {"meV_per_%_of_biaxial_strain": {"(0 0 1)": {"HSE06": 61, "DD-r²SCAN": 58, "r²SCAN": 55}}, "meV_per_%_of_strain_under_uniaxial_stress": {"[1 0 0]": {"HSE06": 17, "DD-r²SCAN": 15, "r²SCAN": 14}}}}, {"charge": -1, "net_spin_μB": 0, "structure_in_HSE06": {"point_group_within_0.1_Å": "mmm", "in_words": "One Co has 6 O at 1.89 to 1.92 Å, and lies on a site of Ge, which in the perfect crystal has 6 neighbours at a mean 1.88 Å.", "nearest_atoms_Å": ["Co 0.00 0.00 0.00", "O -0.86 -0.86 1.45", "O -0.86 -0.86 -1.45", "O 0.86 0.86 -1.45", "O 0.86 0.86 1.45", "O -1.36 1.36 0.00", "O 1.36 -1.36 0.00"]}, "Bader_charges_and_volumes_in_HSE06": "Co +1.63 e and 7.0 Å³", "elastic_dipole_eV": {"HSE06": [-0.4, -0.4, 0.1, 0.0, 0.0, -1.4], "DD-r²SCAN": [1.2, 1.2, 1.2, 0.0, 0.0, -2.0], "r²SCAN": [0.4, 0.4, 0.9, 0.0, 0.0, -1.7]}, "relaxation_volume_Å3": {"HSE06": -0.2, "DD-r²SCAN": 0.7, "r²SCAN": 0.3}, "relaxation_volume_with_the_Fermi_level_at_the_conduction_band_Å3": {"HSE06": -8.7, "DD-r²SCAN": -7.7, "r²SCAN": -7.9}, "slopes_of_the_formation_energy": {"meV_per_%_of_biaxial_strain": {"(0 0 1)": {"HSE06": 8, "DD-r²SCAN": -16, "r²SCAN": -3}}, "meV_per_%_of_strain_under_uniaxial_stress": {"[1 0 0]": {"HSE06": 2, "DD-r²SCAN": -4, "r²SCAN": -1}}}}, {"charge": -2, "net_spin_μB": 3, "structure_in_HSE06": {"point_group_within_0.04_Å": "mmm", "in_words": "One Co has 6 O at 2.00 to 2.01 Å, and lies on a site of Ge, which in the perfect crystal has 6 neighbours at a mean 1.89 Å. The largest moments, in μB, are 2.67 on Co.", "nearest_atoms_Å": ["Co 0.00 0.00 0.00", "O -1.42 -1.42 0.00", "O 1.42 1.42 0.00", "O 0.90 -0.90 1.55", "O -0.90 0.90 -1.55", "O -0.90 0.90 1.55", "O 0.90 -0.90 -1.55"]}, "Bader_charges_and_volumes_in_HSE06": "Co +1.44 e and 8.1 Å³", "elastic_dipole_eV": {"HSE06": [11.1, 11.1, 14.4, 0.0, 0.0, 4.0], "DD-r²SCAN": [12.3, 12.3, 15.2, 0.0, 0.0, 4.1], "r²SCAN": [10.5, 10.5, 13.8, 0.0, 0.0, 3.7]}, "relaxation_volume_Å3": {"HSE06": 7.6, "DD-r²SCAN": 7.5, "r²SCAN": 7.3}, "relaxation_volume_with_the_Fermi_level_at_the_conduction_band_Å3": {"HSE06": -9.3, "DD-r²SCAN": -9.2, "r²SCAN": -9.1}, "slopes_of_the_formation_energy": {"meV_per_%_of_biaxial_strain": {"(0 0 1)": {"HSE06": -135, "DD-r²SCAN": -154, "r²SCAN": -126}}, "meV_per_%_of_strain_under_uniaxial_stress": {"[1 0 0]": {"HSE06": -37, "DD-r²SCAN": -40, "r²SCAN": -33}}}}], "levels": [{"transition": "(0/-1)", "above_the_valence_band_eV": {"HSE06": 1.15, "DD-r²SCAN": 1.48, "r²SCAN": 0.77}, "growth_of_its_distance_from_the_valence_band_meV_per_GPa": {"HSE06": 13, "DD-r²SCAN": 16, "r²SCAN": 14}, "growth_of_its_distance_from_the_conduction_band_meV_per_GPa": {"HSE06": 40, "DD-r²SCAN": 36, "r²SCAN": 38}}, {"transition": "(-1/-2)", "notes": ["In r²SCAN it lies outside the gap."], "above_the_valence_band_eV": {"HSE06": 3.14, "DD-r²SCAN": 3.73, "r²SCAN": 2.86}, "growth_of_its_distance_from_the_valence_band_meV_per_GPa": {"HSE06": 49, "DD-r²SCAN": 42, "r²SCAN": 44}, "growth_of_its_distance_from_the_conduction_band_meV_per_GPa": {"HSE06": 4, "DD-r²SCAN": 10, "r²SCAN": 8}}], "agreement_of_the_methods": "Each of the defect's volumes and slopes has 3 methods. Of the 13 that aren't close to zero, they differ on the sign of 1 (the biaxial slope for the charge -1 on (0 0 1)), and their range is a median 13% of the largest size. They agree on the order of the charges' volumes.", "series_in_HSE06": {"hydrostatic_pressure": {"volume_change_%": [-1.5, 0.0, 1.5], "pressure_GPa": [3.84, 0.0, -3.49], "band_gap_eV": [4.052, 3.854, 3.665], "charge_0": {"change_in_formation_energy_meV": [-53, 0, 50], "mean_distance_from_Co_to_its_6_nearest_O_Å": [1.853, 1.862, 1.87]}, "charge_-1": {"change_in_formation_energy_meV": [-6, 0, 2], "mean_distance_from_Co_to_its_6_nearest_O_Å": [1.89, 1.901, 1.912]}, "charge_-2": {"change_in_formation_energy_meV": [180, 0, -177], "mean_distance_from_Co_to_its_6_nearest_O_Å": [1.993, 2.005, 2.017]}, "(0/-1)_above_the_valence_band_eV": [1.201, 1.154, 1.107], "(-1/-2)_above_the_valence_band_eV": [3.326, 3.141, 2.961]}, "biaxial_strain_on_(0 0 1)": {"strain_%": [-2.0, -1.0, 0.0, 1.0, 2.0], "stress_GPa": [-8.97, -4.23, 0.0, 3.73, 6.98], "volume_change_per_unit_strain": 1.39, "band_gap_eV": [4.126, 3.977, 3.854, 3.756, 3.685], "rise_of_the_valence_top_beyond_its_mean_slope_meV": [-15, -4, 0, -4, -15], "charge_0": {"change_in_formation_energy_meV": [-128, -62, 0, 59, 116], "mean_distance_from_Co_to_its_6_nearest_O_Å": [1.848, 1.855, 1.862, 1.868, 1.874]}, "charge_-1": {"change_in_formation_energy_meV": [-12, -7, 0, 9, 19], "mean_distance_from_Co_to_its_6_nearest_O_Å": [1.882, 1.892, 1.901, 1.91, 1.919]}, "charge_-2": {"change_in_formation_energy_meV": [307, 147, 0, -132, -247], "mean_distance_from_Co_to_its_6_nearest_O_Å": [1.986, 1.996, 2.005, 2.014, 2.022]}, "(0/-1)_above_the_valence_band_eV": [1.27, 1.21, 1.154, 1.104, 1.058], "(-1/-2)_above_the_valence_band_eV": [3.46, 3.294, 3.141, 3.0, 2.874]}, "uniaxial_stress_along_[1 0 0]": {"strain_%": [-1.0, 0.0, 1.0], "stress_GPa": [-2.19, 0.0, 2.19], "volume_change_per_unit_strain": 0.38, "band_gap_eV": [3.891, 3.854, 3.829], "rise_of_the_valence_top_beyond_its_mean_slope_meV": [-7, 0, -6], "charge_0": {"change_in_formation_energy_meV": [-17, 0, 16], "mean_distance_from_Co_to_its_6_nearest_O_Å": [1.86, 1.862, 1.864]}, "charge_-1": {"change_in_formation_energy_meV": [4, 0, 8], "mean_distance_from_Co_to_its_6_nearest_O_Å": [1.898, 1.901, 1.903]}, "charge_-2": {"change_in_formation_energy_meV": [50, 0, -28], "mean_distance_from_Co_to_its_6_nearest_O_Å": [2.003, 2.005, 2.008]}, "(0/-1)_above_the_valence_band_eV": [1.176, 1.154, 1.146], "(-1/-2)_above_the_valence_band_eV": [3.187, 3.141, 3.105]}}, "run_times": ["HSE06 relaxation and search for lower states of the perfect supercell, in the DFT code (144 atoms): 21 s on one H200.", "HSE06 relaxation and search for lower states, in the DFT code, 3 runs (144 atoms): 34 to 79 s each on one H200.", "HSE06 relaxations and searches for lower states under strain of the perfect supercell, in the DFT code, 2 runs (144 atoms): 35 to 42 s each on one H200.", "HSE06 relaxations and searches for lower states under strain of the perfect supercell, in the DFT code (144 atoms): 75 s on one H100.", "HSE06 relaxations and searches for lower states under strain, in the DFT code, 3 runs (144 atoms): 186 to 340 s each on one H200.", "DD-r²SCAN relaxation and search for lower states of the perfect supercell, in the DFT code (144 atoms): 28 s on one H200.", "DD-r²SCAN relaxation and search for lower states, in the DFT code, 3 runs (144 atoms): 48 to 155 s each on one H200.", "r²SCAN relaxation and search for lower states of the perfect supercell, in the DFT code (144 atoms): 155 s on 8 vCPUs (Intel Xeon).", "r²SCAN relaxation and search for lower states, in the DFT code, 3 runs (144 atoms): 278 to 1,292 s each on 8 vCPUs (Intel Xeon)."]}